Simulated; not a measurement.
{"reaction": "SiHCl2NH2 + NH3 → SiCl2(NH2)2 + H2", "what": "Protolysis in the gas: the NH2 of NH3 takes the place of H on Si, and that leaves with its H.", "about": "One reaction of two uncharged molecules in the gas. The first is a precursor for atomic layer or chemical vapour deposition, a fragment of one or the product of its earlier exchanges, and the other a co-reactant, etchant, by-product or radical that it may meet. Such reactions run where doses overlap, and are only analogues of those on a surface. The reaction was listed by rule, so the same pair may react faster in another way, and its molecules may never have been made. Each is taken as a monomer, though some, such as BH3 and many of Al's, dimerise. Formulas show which atoms are joined, and no multiple bonds.", "method": {"program": "PySCF 2.15.1, in Gaussian basis sets with density fitting. Elements beyond Kr have scalar-relativistic core potentials, and lighter ones no relativity.", "search": "The learned potential OrbMol-v2 searched each molecule's shapes, conformers and spins. It sought the path from random guesses with the bonds half made, and by drawing the free molecules together, and followed each saddle down on both sides. Isomers of one complex are taken to interconvert freely.", "structures": "The lowest few forms of each molecule and the lowest path's saddles were relaxed in ωB97X-D3(BJ), in def2-TZVP with def2-SVP on C and H. So were that path's intermediates, and the reactants' complex and the deepest one where the potential binds them by over 34 kJ/mol, in one whole spin. That functional also gave the harmonic vibrations (by finite differences), the dipoles, the Mayer bond orders and the Hirshfeld charges, whose free atoms are spherical, spin-restricted Hartree–Fock ones.", "energies": "Single points on those structures in def2-TZVPD, with no counterpoise correction. ωB97M-V is the main method, and each molecule has the spin that is lowest in it. Open shells are unrestricted, and so is a singlet saddle, pair's complex or molecule with a partly filled d shell, where ωB97X-D3(BJ) finds that lower. Those states were tested for stability only in that functional, from which the others start. The d⁰ molecules of Cr, Ru and Os were tested too, unless a doubt says otherwise, but are taken as open shells only where all four functionals prefer that by 8 kJ/mol or more, since exact exchange favours it. Other singlet molecules are restricted and untested. r²SCAN has no exact exchange, and usually puts barriers too low. Spin–orbit coupling is left out, but for the levels of free O, OH and halogen atoms, which are from separate first-order PBE0 runs in our DFT code.", "CCSD(T)": "On restricted Hartree–Fock orbitals with a frozen core, in def2-TZVPP, plus MP2's change on going to def2-QZVPP. It isn't extrapolated to a complete basis. Transition metals' outer s and p shells, and the d shells of Ga to Br and In to I, are correlated in these valence bases with no counterpoise correction, which overbinds their saddles and complexes (by up to 26 kJ/mol, or 39%, in a few tests in MP2).", "thermal_terms": "Ideal gases at 1 bar, of rigid rotors with unscaled harmonic vibrations, each in one conformer. The entropy of modes under about 100 cm⁻¹ is damped by Grimme's formula. All the methods share these terms.", "rates": "Transition-state theory from the free reactants over each saddle, with Eckart's tunnelling. That is in series with their meeting, as hard spheres 5 Å across, and with the products' parting, by detailed balance with such a meeting (or for a single product, with its falling apart at kT/h). They're forward rates, in the limit of high pressure, with any complex in a steady state. An error of 10 kJ/mol changes one eightfold at 300 °C. The shared entropies' error can be tenfold too, and isn't in the spread."}, "known_errors": ["Against measurements on small molecules, ωB97M-V missed three of our five marks. Its reaction enthalpies are off by 7 kJ/mol on average (8%) in 27 cases with no transition metal, which passed, and by 20 (24%) in 14 with one, which missed. Its 16 rates of abstraction are off threefold on average, which passed. Its 12 other rates are off twentyfold, and their changes between like cases by 106%, which missed. The worst are its only two of transition metals: Ti(NMe2)4 with NH3 is ten million times too slow, for no known reason, and Fe(CO)4 with H2, which changes spin, 20,000 times too fast. Its 20 activation energies are off by 7 kJ/mol (42%), which missed. In that order CCSD(T), which lacks that Ti case, is off by 6%, 16%, elevenfold, eightfold and 21%. Four more cases have no calculated rate. Nearly all the rates are of silanes and germanes, and none is of Mo, W, Ru, Rh or Ir, nor of an exchange between centres, a silylation, an addition to an oxo or a transfer of O.", "In 47 random cases with a rate, most of them small, a separate search from other random starts gave one over ten times higher in 1 (2%), by 300,000 times, and over ten times lower in 2.", "DFT refines only the potential's lowest saddle for a stage, unless that fails. "], "molecules": {"SiHCl2NH2": {"spin": "singlet", "reacting_bonds": ["Si–H 1.47 Å, order 0.96"], "charges_e": ["Si +0.39"], "dipole_D": 2.35, "symmetry_number": 1}, "NH3": {"spin": "singlet", "reacting_bonds": ["H–N 1.01 Å, order 1.00"], "dipole_D": 1.7, "symmetry_number": 3}, "SiCl2(NH2)2": {"spin": "singlet", "reacting_bonds": ["Si–N 1.69 Å, order 1.29"], "charges_e": ["Si +0.42"], "dipole_D": 2.42, "symmetry_number": 2}, "H2": {"spin": "singlet", "reacting_bonds": ["H–H 0.76 Å, order 1.00"], "dipole_D": 0.0, "symmetry_number": 2}}, "reaction_enthalpy_at_298_K_kJ_mol": {"ωB97M-V": -69.3, "PW6B95-D3(BJ)": -66.9, "PBE0-D3(BJ)": -64.2, "r²SCAN-D4": -72.3, "CCSD(T)": -67.4, "range": "8.1 kJ/mol, 12% of their mean size", "signs": "agree"}, "of_which_zero_point_kJ_mol": -15.4, "reaction_entropy_at_298_K_J_mol_K": -42.6, "ωB97M-V_reaction_free_energy_at_1_bar_kJ_mol": {"100 °C": -53.6, "200 °C": -50.2, "300 °C": -47.1, "400 °C": -44.4}, "paths": [{"whole_spin": "singlet", "tries": 264, "path": "The lowest found. A lower one may exist.", "stages": [{"saddle_between": "the reactants' complex and the products' complex, by descents in DFT", "imaginary_mode_cm-1": "1483i", "enthalpy_over_the_free_reactants_at_298_K_kJ_mol": {"ωB97M-V": 125.2, "PW6B95-D3(BJ)": 124.4, "PBE0-D3(BJ)": 112.1, "r²SCAN-D4": 109.8, "CCSD(T)": 135.5, "range": "25.7 kJ/mol, 21% of their mean size", "signs": "agree"}, "of_which_zero_point_kJ_mol": -0.8, "entropy_at_298_K_J_mol_K": -166.6, "parting": ["Si–H 1.81 Å, order 0.50", "H–N 1.26 Å, order 0.42"], "forming": ["Si–N 1.84 Å, order 0.83", "H–H 1.09 Å, order 0.43"], "other_bonds_between_the_two": ["Si–H 1.86 Å, order 0.19"], "charge_on_the_first_reactants_atoms_e": -0.18, "structure_Å": "N 0.00 0.00 0.00; H 0.89 0.43 -0.19; H 0.05 -0.90 0.45; Si -1.39 0.52 -0.80; H -2.21 -0.83 0.09; Cl -2.24 -0.25 -2.51; Cl -0.56 2.29 -1.62; N -2.73 1.31 0.18; H -3.48 1.73 -0.37; H -2.75 0.07 0.40; H -2.42 1.95 0.90"}]}], "rates": {"°C": [100, 200, 300, 400], "log10_rate_constant_cm3_per_molecule_and_s": {"ωB97M-V": [-31.8, -28.3, -25.9, -24.1], "PW6B95-D3(BJ)": [-31.7, -28.2, -25.8, -24.1], "PBE0-D3(BJ)": [-30.0, -26.8, -24.7, -23.1], "r²SCAN-D4": [-29.7, -26.6, -24.5, -22.9], "CCSD(T)": [-33.3, -29.4, -26.8, -24.9], "range": [3.6, 2.8, 2.3, 2.0]}, "ωB97M-V_log10_chance_per_collision": [-22.6, -19.1, -16.7, -15.0], "ωB97M-V_limited_at_300_°C_by": "a saddle", "ωB97M-V_tunnelling_factor_at_the_highest_saddle": [6.6, 2.8, 1.9, 1.6]}, "run_times": ["search over shapes, conformers and spins, with the learned potential OrbMol-v2, 4 runs (2 to 9 atoms): 12 to 34 s each on 4 vCPUs (AMD EPYC, Intel Xeon).", "ωB97X-D3(BJ) relaxations and vibrations, and single points in four functionals, in PySCF, 2 runs (7 to 9 atoms): 72 to 136 s each on 8 vCPUs (AMD EPYC).", "ωB97X-D3(BJ) relaxations and vibrations, and single points in four functionals, in PySCF, 2 runs (2 to 4 atoms): 8 to 16 s each on 4 vCPUs (AMD EPYC).", "search for a reaction's path, with the learned potential OrbMol-v2, 2 runs (11 atoms): 218 to 413 s each on 16 vCPUs (AMD EPYC).", "ωB97X-D3(BJ) saddle search and vibrations, and single points in four functionals, in PySCF (11 atoms): 1,045 s on 8 vCPUs (Intel Xeon).", "CCSD(T) in a triple-zeta basis, and MP2 in that and a quadruple-zeta one, in PySCF, 3 runs (7 to 11 atoms): 84 to 425 s each on 8 vCPUs (AMD EPYC).", "CCSD(T) in a triple-zeta basis, and MP2 in that and a quadruple-zeta one, in PySCF, 2 runs (2 to 4 atoms): 4 to 8 s each on 4 vCPUs (AMD EPYC)."]}